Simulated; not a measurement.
{"formula": "Eu2BiVO6", "space_group": "Cmc2_1", "property": "orbital make-up of the electronic states", "method": {"name": "r²SCAN, with Löwdin's projections of the states", "program": "our DFT code", "known_error": "In our tests on 61 crystals, our DFT code and VASP agreed within 0.05 eV on a centre and 1 point on a share nine times in ten, but another choice of orbitals often changes a share by 10 to 60% of itself, and typically moves a centre by 0.1 eV, or by 0.3 for an early metal's d and 0.7 for a metal's p."}, "notes": ["Our DFT code projects the states on free atoms' orbitals, made orthogonal by Löwdin's method, and our own script averages over energy, so counts and shares are approximate.", "A shell's centre is the mean energy of the middle 80% of its filled states, over all its element's atoms, and its marks are the means around their 10% and 90% points. Its count includes its share of the bonds, so a formally empty shell has one too.", "What a shell has below the lowest energy that is counted, as in the 2s bands of N, O and F, is left out, so its count can be short.", "Energies are from the valence-band top, and states are counted down to −12 eV, or −17 for Bi 6s. A shell may have gaps between its marks, so its centre is a mean and needn't be a level. Weight in a distant band can pull a mark far out, and the centre too.", "The shares of the highest filled and the lowest empty state are means over any states that are degenerate with them. Those within 0.3 eV can differ, since a flatter band nearby can outweigh that state.", "The rest of the states lies in shells that aren't named, such as most elements' outer s, or in no orbital, as between the atoms. Most metals' empty p shells aren't projected on, so their neighbours' counts and shares take in part of that weight.", "The d shell of Eu is wide enough to take in part of the neighbours' states, so its weight in the filled states can be too high.", "These states are calculated without spin–orbit coupling, which would split Bi 6p and Eu 4f.", "The remaining notes are on the crystal's structure and ground state.", "r²SCAN can make the volume of a compound of divalent Eu 5% too small.", "r²SCAN puts europium's filled 4f states too high, so the real gap may be much wider than r²SCAN's.", "r²SCAN can choose the wrong magnetic order, or give one to a crystal that really has none."], "values": {"filled_shells": {"Eu 5d": {"electrons_per_atom": 0.9, "centre_eV": -5.68, "lower_mark_eV": -7.0, "upper_mark_eV": -3.7}, "Eu 4f": {"electrons_per_atom": 6.8, "centre_eV": -0.33, "lower_mark_eV": -0.5, "upper_mark_eV": -0.2}, "Bi 6s": {"electrons_per_atom": 1.7, "centre_eV": -10.85, "lower_mark_eV": -12.8, "upper_mark_eV": -3.7}, "Bi 6p": {"electrons_per_atom": 1.4, "centre_eV": -6.14, "lower_mark_eV": -7.2, "upper_mark_eV": -3.8}, "V 3d": {"electrons_per_atom": 3.0, "centre_eV": -6.01, "lower_mark_eV": -6.9, "upper_mark_eV": -1.8}, "O 2p": {"electrons_per_atom": 4.8, "centre_eV": -5.33, "lower_mark_eV": -6.8, "upper_mark_eV": -4.1}}, "shares_within_0.3_eV_of_the_valence_band_top_percent": {"Eu 4f": 94, "V 3d": 3, "O 2p": 2, "Eu 5d": 1, "the rest": 1}, "shares_within_0.3_eV_of_the_conduction_band_bottom_percent": {"V 3d": 52, "O 2p": 20, "Eu 4f": 20, "Eu 5d": 4, "Bi 6p": 1, "the rest": 3}, "shares_of_the_highest_filled_state_percent": {"Eu 4f": 93, "O 2p": 3, "V 3d": 1, "Eu 5d": 1, "the rest": 1}, "shares_of_the_lowest_empty_state_percent": {"V 3d": 41, "Eu 4f": 38, "O 2p": 13, "Eu 5d": 5, "Bi 6p": 1, "the rest": 2}, "other_spins_edge_below_the_valence_band_top_eV": 3.1, "other_spins_edge_above_the_conduction_band_bottom_eV": 0.42, "top_and_bottom_have_opposite_spins": false}, "structure": {"cell": {"a": 9.21, "b": 12.011, "c": 5.661}, "sites": [["Eu", "8b", 0.1929, 0.1088, 0], ["Bi", "4a", 0, 0.4112, 0.0212], ["V", "4a", 0, 0.1859, 0.4511], ["O", "4a", 0, 0.0508, 0.3306], ["O", "4a", 0, 0.1904, 0.7586], ["O", "8b", 0.1471, 0.4942, 0.7592], ["O", "8b", 0.1528, 0.2488, 0.3272]], "relaxed_in": "r²SCAN", "starting_structure": "a guess, made by putting other elements into another crystal's structure, and relaxing or resizing it with learned potentials"}, "ground_state": {"method": "r²SCAN", "program": "our DFT code", "energy_above_hull_meV_per_atom": 52, "magnetic_order": "ferromagnetic"}, "run_times": {"this_property": ["Our DFT code, r²SCAN single point with density of states (20 atoms, 80 k-points, 640-point k-mesh for the density of states, spin-polarised): 2.8 min on 16 vCPUs (AMD EPYC)."]}}